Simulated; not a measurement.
{"property": "how strain changes a point defect's energies", "host": "α-Al2O3", "formula": "Al2O3", "defect": "C on a site of Al paired with Zr on a site of Al", "symbol": "C_Al–Zr_Al", "method": "Plane-wave PAW DFT, in a supercell of 190 sites with one k-point away from Γ, Gaussian smearing of 0.01 eV and no symmetry, at 0 K and without vibrations, dispersion or spin–orbit coupling. Each charge starts from its own lowest site, structure and spin, which a search of many sites, rebonded shapes and random moves had found in r²SCAN and HSE06, without strain and with an older build. HSE06 relaxed the atoms to 0.005 eV/Å without strain, and to 0.01 at each strain of the series. DD-r²SCAN and r²SCAN each moved the atoms again, without strain. Each method has its own lattice and elastic constants, and its cutoff's middle is 510 eV in HSE06, 570 eV in DD-r²SCAN and 570 eV in r²SCAN. DD-r²SCAN is a dielectric-dependent global hybrid on r²SCAN, whose 32.2% of exact exchange is the inverse of r²SCAN's optical permittivity. G₀W₀ gives only the slope of the host's gap, on r²SCAN's orbitals and lattice and among 4×4×4 k-points. Each relaxed cell was searched for lower electronic states. A strained one starts from the unstrained structure and magnetic order, so another form may come lower under strain. Dipoles come from the stress less the perfect supercell's, averaged over the defect's own symmetry. Charged formation energies have Kumagai and Oba's correction, with r²SCAN's static permittivity and its slope in the strain. Their dipoles take the band edge's own slope, in place of the program's estimated offset.", "known_error": "Against measurements, and as a share of their mean size, HSE06 missed the volumes of 12 dopants in Si, Ge, GaAs and diamond by 20% on average, the pressure shifts of 16 levels in Si, Ge, GaAs and InP by 19%, and the traceless dipoles of 6 defects in Si and diamond by 26%, with every clear sign right. Most of those levels' shifts are largely the band's own. No other host was checked, and so no oxide or nitride.", "definitions": "Strain and stress are positive in tension. The conventional cell's a lies along x and its b in the plane of x and y, and tensors are listed as xx, yy, zz, yz, xz and xy. The elastic dipole is minus the formation energy's slope in the strain, with the atoms' chemical potentials fixed. The relaxation volume is that energy's slope in the pressure, where 1 Å³ is 6.24 meV/GPa. It's the crystal's change of volume at a fixed number of sites. An atom's listed neighbours are only its nearest, and may leave out bonds that are over about a tenth longer. A charged defect's values depend on where its electrons go, and have the Fermi level tied to the valence band's top unless they name the conduction band. Where a strain splits either edge, dipoles and slopes take its mean, while the series takes the highest valence state and the lowest conduction one. Under biaxial strain the crystal is a film on the named plane with a free face, and under uniaxial stress a bar along the named direction with free sides, both by linear elasticity. The values hold only for the printed form and its copies under the host's symmetry. Any form on an unlike site or along an unlike bond wasn't strained, though it can lie close in energy and have slopes of the other sign.", "notes": ["By the search it can also take the charge -4, -3, -2 and 0, at which it wasn't strained."], "host_crystal": {"space_group": "R-3c", "a_b_c_Å": {"HSE06": [4.753, 4.753, 12.98], "DD-r²SCAN": [4.719, 4.719, 12.89], "r²SCAN": [4.759, 4.759, 12.996]}, "volume_per_atom_Å3": {"HSE06": 8.46, "DD-r²SCAN": 8.29, "r²SCAN": 8.5}, "bulk_modulus_GPa": {"HSE06": 258, "DD-r²SCAN": 277, "r²SCAN": 255}, "elastic_constants_in_HSE06_GPa": {"C11": 500, "C12": 166, "C13": 121, "C14": 21, "C24": -21, "C33": 503, "C44": 150, "C56": 21, "C66": 167}, "band_gap_eV": {"HSE06": 8.17, "DD-r²SCAN": 10.51, "r²SCAN": 7.15}, "gap_under_pressure_meV_per_GPa": {"HSE06": 51.3, "DD-r²SCAN": 50.2, "r²SCAN": 49.6, "G₀W₀": 56.8}, "dipole_to_add_per_unit_charge_for_the_conduction_band_in_HSE06_eV": [17.6, 17.6, 5.3, 0.0, 0.0, 0.0]}, "states": [{"charge": 2, "net_spin_μB": 0, "structure_in_HSE06": {"point_group_within_0.1_Å": "3", "in_words": "One Zr has 6 O at 2.02 to 2.06 Å and 3 Al at 2.88 Å, and lies 0.15 Å from a site of Al, which in the perfect crystal has 6 neighbours at a mean 1.91 Å. One C lies between the sites, with 3 O at 1.29 Å. A site of Al, which in the perfect crystal has 6 neighbours at a mean 1.91 Å, is empty, with 3 O at 1.57 Å and 3 O at 2.15 Å from its middle. The host's other largest moves are O by 0.38 Å, O by 0.38 Å and O by 0.38 Å.", "nearest_atoms_Å": ["Zr 0.00 0.00 -1.96", "C 0.00 0.00 1.42", "O -0.64 1.12 1.44", "O -0.65 -1.11 1.44", "O 1.29 -0.01 1.44", "O 0.81 -1.46 -0.82", "O -1.67 0.03 -0.82", "O 0.86 1.43 -0.82", "O -0.78 -1.60 -3.00", "O 1.78 0.12 -3.00", "O -0.99 1.48 -3.00", "Al -2.49 1.42 -1.64", "Al 2.47 1.44 -1.64", "Al 0.01 -2.86 -1.64"]}, "Bader_charges_and_volumes_in_HSE06": "Zr +2.74 e and 9.2 Å³; C +2.39 e and 2.5 Å³; the perfect host's Al +2.59 e and 3.1 Å³; the perfect host's O -1.72 e and 12.0 Å³", "elastic_dipole_eV": {"HSE06": [14.2, 14.2, 36.1, 0.0, 0.0, 0.0], "DD-r²SCAN": [15.2, 15.2, 37.5, 0.0, 0.0, 0.0], "r²SCAN": [14.4, 14.4, 36.3, 0.0, 0.0, 0.0]}, "relaxation_volume_Å3": {"HSE06": 13.7, "DD-r²SCAN": 13.4, "r²SCAN": 13.9}, "relaxation_volume_with_the_Fermi_level_at_the_conduction_band_Å3": {"HSE06": 30.1, "DD-r²SCAN": 29.5, "r²SCAN": 29.8}, "slopes_of_the_formation_energy": {"meV_per_%_of_biaxial_strain": {"(0 0 1)": {"HSE06": -109, "DD-r²SCAN": -122, "r²SCAN": -118}}, "meV_per_%_of_strain_under_uniaxial_stress": {"[1 0 0]": {"HSE06": -38, "DD-r²SCAN": -43, "r²SCAN": -41}}}}], "agreement_of_the_methods": "Each of the defect's volumes and slopes has 3 methods. Of the 4 that aren't close to zero, they agree on every sign, and their range is a median 7% of the largest size.", "series_in_HSE06": {"hydrostatic_pressure": {"volume_change_%": [-1.5, 0.0, 1.5], "pressure_GPa": [3.99, 0.0, -3.74], "band_gap_eV": [8.369, 8.17, 7.973], "charge_+2": {"change_in_formation_energy_meV": [330, 0, -331], "the_same_at_the_conduction_band_meV": [728, 0, -725], "mean_distance_from_Zr_to_its_6_nearest_O_Å": [2.032, 2.04, 2.048], "mean_distance_from_C_to_its_3_nearest_O_Å": [1.288, 1.289, 1.29]}}, "biaxial_strain_on_(0 0 1)": {"strain_%": [-2.0, -1.0, 0.0, 1.0, 2.0], "stress_GPa": [-13.01, -6.29, 0.0, 5.88, 11.37], "volume_change_per_unit_strain": 1.52, "band_gap_eV": [8.594, 8.408, 8.17, 7.843, 7.519], "rise_of_the_valence_top_beyond_its_mean_slope_meV": [222, 88, 0, -2, -6], "charge_+2": {"change_in_formation_energy_meV": [645, 279, 0, -118, -251], "the_same_at_the_conduction_band_meV": [1493, 755, 0, -772, -1553], "mean_distance_from_Zr_to_its_6_nearest_O_Å": [2.021, 2.03, 2.04, 2.05, 2.06], "mean_distance_from_C_to_its_3_nearest_O_Å": [1.285, 1.287, 1.289, 1.291, 1.292]}}, "uniaxial_stress_along_[1 0 0]": {"strain_%": [-1.0, 0.0, 1.0], "stress_GPa": [-4.3, 0.0, 4.23], "volume_change_per_unit_strain": 0.53, "band_gap_eV": [8.242, 8.17, 8.053], "rise_of_the_valence_top_beyond_its_mean_slope_meV": [40, 0, 0], "charge_+2": {"change_in_formation_energy_meV": [114, 0, -42], "the_same_at_the_conduction_band_meV": [258, 0, -276], "mean_distance_from_Zr_to_its_6_nearest_O_Å": [2.037, 2.04, 2.044], "mean_distance_from_C_to_its_3_nearest_O_Å": [1.288, 1.289, 1.289]}}}, "run_times": ["HSE06 relaxation and search for lower states of the perfect supercell, in the DFT code (190 atoms): 35 s on one H200.", "HSE06 relaxation and search for lower states, in the DFT code (190 atoms): 28 s on one H100.", "HSE06 relaxations and searches for lower states under strain of the perfect supercell, in the DFT code (190 atoms): 43 s on one H100.", "HSE06 relaxations and searches for lower states under strain of the perfect supercell, in the DFT code, 2 runs (190 atoms): 41 to 74 s each on one H200.", "HSE06 relaxations and searches for lower states under strain, in the DFT code (190 atoms): 228 s on one H100.", "DD-r²SCAN relaxation and search for lower states of the perfect supercell, in the DFT code (190 atoms): 36 s on one H200.", "DD-r²SCAN relaxation and search for lower states, in the DFT code (190 atoms): 37 s on one H100.", "r²SCAN relaxation and search for lower states of the perfect supercell, in the DFT code (190 atoms): 118 s on 8 vCPUs (AMD EPYC).", "r²SCAN relaxation and search for lower states, in the DFT code (190 atoms): 206 s on 8 vCPUs (AMD EPYC 9755)."]}